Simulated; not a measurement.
{"material": "amorphous Si₄₇Mg₃₁Y₂₂ oxide", "family": "silicate, aluminate and oxynitride glasses", "design": {"Al": 0, "Mg": 31, "Sr": 0, "La": 0, "Y": 22, "Sc": 0, "Ta": 0, "Ti": 0, "nitrogen": 0}, "nominal_atomic_percent": {"Si": 18.22, "Mg": 12.02, "Y": 8.53, "O": 61.24}, "method": "One small cell of this glass, which a learned potential quenched from the melt. r²SCAN in the DFT code relaxed the atoms without spin, in a cell whose volume the potential had set, and HSE06 was run on the result. A gap lies between a cell's highest filled and lowest empty levels at Γ, so tail and defect states count. The formation energy is from the elements' crystals and O₂ and N₂ molecules, with no correction. The quench is many orders of magnitude faster than any real melt's, and the glass has no hydrogen or pores, so a deposited film may be denser or lighter. This composition may crystallise or unmix when it is really melted.", "check_against_measurements": "None of these values has been checked against measurements.", "atoms_in_the_cell": {"Mg": 9, "O": 49, "Si": 14, "Y": 8}, "shows_crystalline_order": false, "formation_energy_ev_per_atom": -3.17, "r2scan_gap_ev": 4.355, "hse06_gap_ev": 5.465, "relaxation": {"converged": true, "steps": 10, "energy_change_ev": -0.099, "largest_force_left_ev_per_angstrom": 0.031}, "structure_from_the_learned_potential": {"cubic_cell_side_angstrom": 10.138, "positions_angstrom": {"Mg": [[5.125, 5.529, 1.585], [1.801, 3.896, 2.057], [9.834, 6.325, 1.262], [7.269, 8.048, 1.626], [0.686, 0.476, 4.382], [8.178, 3.514, 2.01], [8.583, 9.076, 4.292], [5.696, 9.997, 6.012], [2.948, 8.769, 5.328]], "O": [[3.924, 2.644, 7.138], [2.643, 7.907, 1.711], [6.22, 6.684, 2.671], [4.888, 8.257, 5.566], [9.898, 1.985, 5.344], [10.047, 4.66, 5.538], [7.165, 9.551, 2.858], [6.458, 8.588, 10.068], [3.98, 8.383, 9.168], [6.555, 6.206, 5.451], [9.373, 7.192, 7.053], [7.526, 4.61, 3.772], [4.861, 2.673, 9.781], [0.088, 9.229, 5.55], [6.048, 7.349, 7.741], [8.736, 1.488, 7.787], [9.785, 10.037, 2.927], [5.241, 3.457, 4.699], [8.939, 0.442, 0.358], [2.695, 0.875, 8.86], [7.608, 2.999, 5.84], [1.174, 9.923, 0.75], [9.228, 8.127, 1.18], [8.436, 7.167, 3.914], [1.921, 3.469, 4.615], [1.827, 7.702, 6.85], [2.499, 0.206, 3.903], [3.37, 2.33, 1.975], [4.226, 5.788, 6.612], [5.583, 1.057, 1.548], [2.619, 7.025, 4.26], [0.966, 5.837, 2.57], [2.092, 4.723, 8.019], [0.932, 6.202, 9.837], [9.531, 4.439, 8.593], [5.458, 0.612, 7.918], [3.508, 0.31, 6.346], [7.672, 0.326, 5.619], [7.263, 2.117, 3.347], [1.141, 3.486, 0.116], [10.003, 3.297, 3.009], [7.958, 2.783, 0.06], [5.119, 6.131, 9.856], [8.332, 5.177, 0.742], [0.401, 9.307, 8.264], [3.339, 5.326, 2.221], [5.218, 0.649, 4.147], [7.019, 4.589, 8.389], [5.786, 3.727, 1.822]], "Si": [[2.41, 6.594, 2.688], [7.16, 6.24, 3.882], [0.3, 8.383, 6.909], [8.12, 4.252, 9.544], [4.829, 2.593, 1.243], [3.865, 1.105, 7.757], [9.778, 9.634, 1.382], [5.33, 6.932, 6.326], [5.4, 7.643, 9.259], [8.472, 1.603, 6.213], [0.277, 3.421, 4.558], [6.348, 0.753, 3.029], [0.97, 4.706, 9.187], [6.769, 3.292, 4.435]], "Y": [[4.638, 4.354, 8.354], [1.933, 8.161, 9.445], [6.978, 0.855, 9.527], [0.471, 1.241, 9.168], [3.086, 10.119, 1.918], [3.618, 2.077, 4.892], [8.375, 5.398, 6.736], [2.051, 5.624, 5.929]]}}, "structure_relaxed_by_dft": {"cubic_cell_side_angstrom": 10.138, "positions_angstrom": {"Mg": [[5.14, 5.539, 1.602], [1.814, 3.939, 2.069], [9.834, 6.327, 1.243], [7.249, 8.078, 1.568], [0.676, 0.481, 4.387], [8.134, 3.527, 1.994], [8.591, 9.056, 4.31], [5.688, 9.987, 6.008], [2.943, 8.764, 5.333]], "O": [[3.919, 2.623, 7.139], [2.698, 7.914, 1.703], [6.29, 6.691, 2.651], [4.881, 8.246, 5.583], [9.895, 1.99, 5.346], [10.05, 4.678, 5.524], [7.159, 9.518, 2.886], [6.382, 8.609, 10.051], [3.971, 8.343, 9.0], [6.494, 6.148, 5.447], [9.376, 7.217, 7.106], [7.537, 4.607, 3.777], [4.937, 2.619, 9.768], [0.088, 9.237, 5.56], [6.09, 7.301, 7.727], [8.73, 1.497, 7.787], [9.762, 10.046, 2.949], [5.238, 3.469, 4.685], [8.909, 0.433, 0.373], [2.704, 0.874, 8.88], [7.592, 2.998, 5.847], [1.159, 9.925, 0.778], [9.219, 8.129, 1.23], [8.45, 7.13, 4.1], [1.904, 3.46, 4.557], [1.815, 7.7, 6.857], [2.485, 0.21, 3.892], [3.415, 2.319, 1.947], [4.198, 5.792, 6.639], [5.643, 1.057, 1.555], [2.597, 7.052, 4.255], [0.982, 5.856, 2.54], [2.081, 4.701, 8.008], [0.954, 6.196, 9.839], [9.541, 4.444, 8.583], [5.437, 0.589, 7.898], [3.456, 0.31, 6.338], [7.673, 0.32, 5.613], [7.264, 2.108, 3.365], [1.157, 3.492, 0.122], [9.973, 3.315, 2.996], [7.962, 2.799, 0.057], [5.097, 6.131, 9.863], [8.339, 5.183, 0.723], [0.431, 9.335, 8.258], [3.365, 5.341, 2.256], [5.214, 0.65, 4.156], [7.022, 4.586, 8.386], [5.817, 3.736, 1.805]], "Si": [[2.421, 6.603, 2.685], [7.168, 6.238, 3.912], [0.308, 8.404, 6.922], [8.134, 4.259, 9.53], [4.875, 2.579, 1.243], [3.842, 1.081, 7.749], [9.756, 9.644, 1.401], [5.316, 6.917, 6.334], [5.385, 7.62, 9.218], [8.461, 1.606, 6.206], [0.262, 3.436, 4.541], [6.368, 0.737, 3.05], [0.979, 4.703, 9.19], [6.767, 3.294, 4.439]], "Y": [[4.627, 4.333, 8.36], [1.956, 8.14, 9.436], [6.948, 0.904, 9.489], [0.48, 1.248, 9.192], [3.088, 10.112, 1.928], [3.615, 2.08, 4.89], [8.376, 5.45, 6.732], [2.042, 5.644, 5.933]]}}, "run_times": ["a learned potential's quench at 7 K/ps in LAMMPS, 4 melts to a run, 4 runs (400 atoms): 3,030 to 3,081 s each on 4 vCPUs (AMD EPYC).", "a learned potential's quench of 6 small cells in LAMMPS (80 atoms): 273 s on 4 vCPUs (AMD EPYC).", "r²SCAN relaxation, 6 runs (80 atoms): 16 to 39 s each on 16 vCPUs (AMD EPYC, Intel Xeon).", "r²SCAN single point, 6 runs (80 atoms): 5 to 9 s each on 16 vCPUs (AMD EPYC).", "HSE06 single point, 6 runs (80 atoms): 11 to 26 s each on 16 vCPUs (AMD EPYC, Intel Xeon)."]}